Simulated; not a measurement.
{"subject": "Diffusion of the W interstitial along the coincidence interface of tetragonal WSi2(110) with Ti-terminated TiN(111)", "series": ["Interstitials diffusing along the coincidence interface of tetragonal WSi2(110) with Ti-terminated TiN(111), in which the moving element changes", "Diffusion of the W interstitial along interfaces of WSi2 (C11b), in which the liner or cap changes"], "method": "Plane-wave PAW r²SCAN in our DFT code, at a cutoff of 510 eV, with no spin–orbit coupling, zero-point energy, tunnelling or entropy. The periodic cell has 135 sites and one defect, 9.0 Å from its images. Its size is fixed, as are the atoms at its second interface, 13.6 Å away through the WSi2 and 9.6 Å on the other side. The perfect crystal's cell has 81 sites, and meshes that are about as dense. The perfect crystal's lowest form was also relaxed in r²SCAN in a cell of 432 sites. That changes its lowest energy by -0.39 eV in r²SCAN, -0.32 eV in PBEsol and -0.30 eV in RPBE, and the segregation energies count from there. The perfect crystal's barriers are still the smaller cell's. A learned potential proposed the defect's forms and the hops between them, some of several atoms at once, from 4.5 Å into the WSi2, where heights are negative, to 1.0 Å beyond the interface. An optimiser of ours then relaxed on r²SCAN's forces the forms that might be lowest, and the forms and saddles of the lowest routes, aiming at 0.03 eV/Å, on 6 k-points and with a Gaussian smearing of 0.25 eV. Those runs had no spin. Hops in which atoms pass from site to site in a ring round the cell, or that take an antisite about half its width from the rest of the defect, were left out. Each relaxed hop was traced from end to end, in steps that move no atom by more than about 1 Å, so a short one may have no points but its ends and its top. No frequencies were calculated. Each energy is a single point on 35 k-points, with a search for lower electronic states, extrapolated from a smearing of 0.15 eV. There the program solves a few k-points and interpolates to the rest, and the search's trials take a coarser mesh. The other methods are such single points on r²SCAN's deciding structures, on 35 k-points, scaled to their own volume of WSi2: PBEsol (480 eV, lengths × 0.9988) and RPBE (480 eV, lengths × 1.011). Lengths, charges and moments are r²SCAN's. A route is a chain of hops that carries the defect on without end, at least partly along the named direction, and its migration barrier is its highest point over that defect's lowest form. Forms with W on the other element's site, beside an extra atom of that, were sought too, and a barrier counts from one if it's lowest. Hops to them weren't sought systematically, though any that turned up count, and that atom wasn't followed away. The clean interface has the crystal's composition, and a strongly bound defect may mean that a real one doesn't. Each migration barrier counts from the lowest state in its own cell, so where the interface binds the mover it can have a higher one than the crystal and still carry more.", "known_errors": "In random cases without a gap, a second search, twice as hard and on another potential, changed the easiest direction's value by 0.03 eV on average (2% of the mean value), and by over 0.1 eV in 4 of 32, and the other direction's by 0.02 eV on average (1% of the mean value), and by over 0.1 eV in 3 of 32. In tests, mostly of metals' grain boundaries, a new search in a cell of about twice the area changed the easiest direction's value by 0.15 eV on average (8% of the mean value), and by over 0.1 eV in 7 of 12, and the other direction's by 0.13 eV on average (6% of the mean value), and by over 0.1 eV in 3 of 11. One ordered boundary or interface at 0 K isn't a real one, which is more disordered and has many routes. In MoSi2 and WSi2 a defect's energy can converge slowly with the cell's size. So a weak binding's sign may differ at a lower coverage. ", "lab_check": "This sort missed its lab check, of activation energies along wires' interfaces. Differences between liners or caps were off by 0.39 eV, or 128% of their measured size. Real liners and caps are often amorphous, and ours are crystals.", "clean_interface": {"method": "r²SCAN", "surface_cells_of_wire_and_partner": [4, 9], "angle_between_their_shortest_lattice_vectors_deg": 0.2, "wire_strain_percent": 0, "partner_principal_strains_percent": [1.2, 0.4], "wire_thickness_A": 13.6, "partner_thickness_A": 9.6, "wire_atoms_in_a_full_layer": 12, "wire_atoms_added_at_the_interface": 0, "wires_outer_layers": [{"atoms": 12, "spacing_from_the_partners_first_layer_A": 2.34}], "pairs_across_the_interface": {"Si-N": {"shortest_A": 3.49}, "Si-Ti": {"shortest_A": 2.46, "within_3.25_A": {"pairs_per_nm2": 19.7, "mean_A": 2.66}}, "W-N": {"shortest_A": 3.62}, "W-Ti": {"shortest_A": 2.55, "within_3.86_A": {"pairs_per_nm2": 26.8, "mean_A": 3.32}}}, "work_of_separation_J_m2": 4.49, "work_of_parting_one_layer_within_the_wire_J_m2": 4.3, "found_by": "learned potentials' searches over translations and the number of the wire's formula units, with the lowest forms relaxed in r²SCAN. The orientation and termination were chosen, and the interface was kept sharp."}, "doubts": ["Some of these results are doubtful; see the notes after them."], "in_the_perfect_crystal": [{"defect": "the W interstitial", "searched": {"PET-MAD": {"starts": 135, "forms": 4, "paths": 788}, "r²SCAN": {"forms": 6, "paths": 3, "further_tops_looked_at": 8}}, "forms": [{"form": "A", "atoms_between_sites": ["Si", "W"], "W_atom_farthest_off_a_site": {"neighbours_A": {"Si": [2.35, 2.36, 2.36, 2.38, 2.73], "W": [2.51, 2.51, 2.81]}, "next_atom_beyond_those_A": 3.3, "Voronoi_volume_A3": 13.1, "from_the_nearest_W_site_A": 2.22}, "host_atoms_well_off_their_sites": 2, "over_the_lowest_form_eV": {"r²SCAN": 0.0}}, {"form": "B", "antisites": ["W on Si"], "atoms_between_sites": ["Si", "Si"], "W_atom_farthest_off_a_site": {"neighbours_A": {"Si": [2.48, 2.48, 2.81, 2.82, 2.82, 2.82], "W": [2.71, 2.71, 2.71, 2.71, 2.92]}, "next_atom_beyond_those_A": 3.18, "Voronoi_volume_A3": 14.7, "from_the_nearest_W_site_A": 2.44}, "host_atoms_well_off_their_sites": 3, "over_the_lowest_form_eV": {"r²SCAN": 0.19}}, {"form": "C", "antisites": ["W on Si"], "atoms_between_sites": ["Si"], "W_atom_farthest_off_a_site": {"neighbours_A": {"Si": [2.58, 2.6, 2.63, 2.63, 2.64, 2.64, 2.64, 3.21, 3.24], "W": [2.63, 2.73, 2.74, 2.74, 2.74]}, "next_atom_beyond_those_A": 4.09, "Voronoi_volume_A3": 13.4, "from_the_nearest_W_site_A": 2.55, "moment_muB": 0.44}, "host_atoms_well_off_their_sites": 2, "over_the_lowest_form_eV": {"r²SCAN": 0.84}}, {"form": "D", "antisites": ["W on Si"], "atoms_between_sites": ["Si", "Si"], "W_atom_farthest_off_a_site": {"neighbours_A": {"Si": [2.4, 2.46, 2.54, 2.67, 2.72, 2.85, 2.87], "W": [2.47, 2.65, 2.7, 2.86, 2.98]}, "next_atom_beyond_those_A": 3.54, "Voronoi_volume_A3": 13.3, "from_the_nearest_W_site_A": 2.21}, "host_atoms_well_off_their_sites": 2, "over_the_lowest_form_eV": {"r²SCAN": 0.94}}, {"form": "E", "antisites": ["W on Si"], "atoms_between_sites": ["Si"], "W_atom_farthest_off_a_site": {"neighbours_A": {"Si": [2.54, 2.55, 2.61, 2.69, 2.7, 2.88, 3.12, 3.15], "W": [2.56, 2.57, 2.75, 2.76, 2.77]}, "next_atom_beyond_those_A": 3.46, "Voronoi_volume_A3": 13.6, "from_the_nearest_W_site_A": 2.43}, "host_atoms_well_off_their_sites": 2, "over_the_lowest_form_eV": {"r²SCAN": 1.75}}, {"form": "F", "atoms_between_sites": ["Si", "Si", "W"], "W_atom_farthest_off_a_site": {"neighbours_A": {"Si": [2.12, 2.12, 2.63, 2.64, 2.64, 2.64], "W": [2.5, 2.5]}, "next_atom_beyond_those_A": 3.17, "Voronoi_volume_A3": 12.4, "from_the_nearest_W_site_A": 2.26, "Bader_charge_e": -1.04}, "host_atoms_well_off_their_sites": 1, "over_the_lowest_form_eV": {"r²SCAN": 1.83}}], "main_hops": [{"hop": 1, "between_forms": ["A", "A"], "atoms_that_move_A": [["Si", 1.45], ["Si", 1.45], ["W", 1.36]], "Si_at_the_top": {"neighbours_A": {"W": [2.28, 2.43, 2.43, 2.51], "Si": [2.34, 2.34, 2.55, 2.71]}, "next_atom_beyond_those_A": 3.21, "Voronoi_volume_A3": 12.5, "Bader_charge_e": 0.23}, "top_over_its_two_ends_eV": {"r²SCAN": [0.74, 0.74]}, "top_over_the_lowest_form_eV": {"r²SCAN": 0.74}}, {"hop": 2, "between_forms": ["A", "D"], "atoms_that_move_A": [["Si", 1.15], ["Si", 0.93]], "Si_at_the_top": {"neighbours_A": {"Si": [2.21, 2.21, 2.24, 2.3], "W": [2.41, 2.42, 2.51]}, "next_atom_beyond_those_A": 2.99, "Voronoi_volume_A3": 11.5}, "top_over_its_two_ends_eV": {"r²SCAN": [0.95, 0.01]}, "top_over_the_lowest_form_eV": {"r²SCAN": 0.95}}, {"hop": 3, "between_forms": ["D", "D"], "atoms_that_move_A": [["Si", 1.56], ["Si", 1.56], ["Si", 0.83], ["Si", 0.83]], "Si_at_the_top": {"neighbours_A": {"Si": [2.22, 2.25, 2.29, 2.32], "W": [2.43, 2.46, 2.49]}, "next_atom_beyond_those_A": 2.99, "Voronoi_volume_A3": 11.9}, "top_over_its_two_ends_eV": {"r²SCAN": [0.71, 0.71]}, "top_over_the_lowest_form_eV": {"r²SCAN": 1.65}}], "lowest_route_in_any_direction": {"hops_in_a_repeat": 4, "repeat_A": 3.21, "highest_hop": 3, "migration_barrier_eV": {"r²SCAN": 1.65, "PBEsol": 1.58, "RPBE": 1.54}}}], "at_the_interface": [{"defect": "the W interstitial", "searched": {"PET-MAD": {"starts": 269, "forms": 87, "paths": 956}, "r²SCAN": {"forms": 27, "paths": 13, "further_tops_looked_at": 40}}, "forms": [{"form": "A", "antisites": ["W on Si"], "atoms_between_sites": ["Si", "Si"], "W_atom_farthest_off_a_site": {"height_A": -0.92, "neighbours_A": {"W": [2.66, 2.66, 2.81, 2.9], "Ti": [2.72, 2.74, 3.15], "Si": [2.73, 2.73, 2.75, 2.81, 2.97]}, "next_atom_beyond_those_A": 3.43, "Voronoi_volume_A3": 15.7, "from_the_nearest_W_site_A": 2.36}, "host_atoms_well_off_their_sites": 3, "over_the_lowest_form_eV": {"r²SCAN": 0.0}}, {"form": "B", "antisites": ["W on Si"], "atoms_between_sites": ["Si", "Si", "W"], "W_atom_farthest_off_a_site": {"height_A": -0.87, "neighbours_A": {"Si": [2.45, 2.59, 2.59, 2.65, 2.71], "Ti": [2.68, 2.68, 2.99], "W": [2.91, 2.95, 3.12, 3.15]}, "next_atom_beyond_those_A": 3.48, "Voronoi_volume_A3": 15.1, "from_the_nearest_W_site_A": 2.24}, "host_atoms_well_off_their_sites": 4, "over_the_lowest_form_eV": {"r²SCAN": 0.06}}, {"form": "C", "antisites": ["W on Si"], "atoms_between_sites": ["Si", "Si"], "W_atom_farthest_off_a_site": {"height_A": -0.91, "neighbours_A": {"W": [2.65, 2.69, 2.8, 2.9], "Si": [2.69, 2.72, 2.77, 2.83, 2.97], "Ti": [2.73, 2.75, 3.14]}, "next_atom_beyond_those_A": 3.4, "Voronoi_volume_A3": 15.6, "from_the_nearest_W_site_A": 2.34, "Bader_charge_e": -0.12}, "host_atoms_well_off_their_sites": 3, "over_the_lowest_form_eV": {"r²SCAN": 0.23}}, {"form": "D", "antisites": ["W on Si"], "atoms_between_sites": ["Si", "Si"], "W_atom_farthest_off_a_site": {"height_A": -0.93, "neighbours_A": {"W": [2.59, 2.69, 2.8, 2.96], "Si": [2.63, 2.64, 2.69, 2.83], "Ti": [2.68, 2.74, 3.16]}, "next_atom_beyond_those_A": 3.3, "Voronoi_volume_A3": 15.3, "from_the_nearest_W_site_A": 2.37, "Bader_charge_e": -0.16}, "host_atoms_well_off_their_sites": 2, "over_the_lowest_form_eV": {"r²SCAN": 0.27}}, {"form": "E", "antisites": ["W on Si"], "atoms_between_sites": ["Si", "Si"], "W_atom_farthest_off_a_site": {"height_A": -0.91, "neighbours_A": {"Si": [2.6, 2.6, 2.65, 2.85], "W": [2.6, 2.71, 2.76, 2.95], "Ti": [2.66, 2.75, 3.16]}, "next_atom_beyond_those_A": 3.32, "Voronoi_volume_A3": 15.1, "from_the_nearest_W_site_A": 2.41, "Bader_charge_e": -0.18}, "host_atoms_well_off_their_sites": 2, "over_the_lowest_form_eV": {"r²SCAN": 0.28}}, {"form": "F", "atoms_between_sites": ["Si", "W"], "W_atom_farthest_off_a_site": {"height_A": -1.69, "neighbours_A": {"Si": [2.31, 2.38, 2.41, 2.5, 2.77], "W": [2.44, 2.61, 2.79]}, "next_atom_beyond_those_A": 3.29, "Voronoi_volume_A3": 13.6, "from_the_nearest_W_site_A": 1.91}, "host_atoms_well_off_their_sites": 2, "over_the_lowest_form_eV": {"r²SCAN": 0.36}}, {"form": "G", "antisites": ["W on Si"], "atoms_between_sites": ["Si", "Si"], "W_atom_farthest_off_a_site": {"height_A": -1.03, "neighbours_A": {"W": [2.64, 2.67, 2.91, 2.95], "Si": [2.69, 2.72, 2.74, 2.75, 2.77, 2.96], "Ti": [2.79, 2.84, 3.16]}, "next_atom_beyond_those_A": 3.68, "Voronoi_volume_A3": 15.4, "from_the_nearest_W_site_A": 2.16}, "host_atoms_well_off_their_sites": 2, "over_the_lowest_form_eV": {"r²SCAN": 0.49}}, {"form": "H", "atoms_between_sites": ["Si", "W", "W"], "W_atom_farthest_off_a_site": {"height_A": -1.49, "neighbours_A": {"Si": [2.31, 2.45, 2.55, 2.57], "W": [2.49, 2.52]}, "next_atom_beyond_those_A": 2.87, "Voronoi_volume_A3": 14.2, "from_the_nearest_W_site_A": 1.55}, "host_atoms_well_off_their_sites": 3, "over_the_lowest_form_eV": {"r²SCAN": 0.56}}, {"form": "I", "antisites": ["W on Si"], "atoms_between_sites": ["Si"], "W_atom_farthest_off_a_site": {"height_A": -0.65, "neighbours_A": {"Si": [2.28, 2.53, 2.68, 2.95], "Ti": [2.47, 2.61], "W": [2.64, 2.76, 2.81]}, "next_atom_beyond_those_A": 3.07, "Voronoi_volume_A3": 14.2, "from_the_nearest_W_site_A": 2.6}, "host_atoms_well_off_their_sites": 2, "over_the_lowest_form_eV": {"r²SCAN": 0.6}}, {"form": "J", "antisites": ["W on Si"], "atoms_between_sites": ["Si", "Si"], "W_atom_farthest_off_a_site": {"height_A": -0.93, "neighbours_A": {"Si": [2.6, 2.65, 2.7, 2.79, 2.96], "Ti": [2.68, 2.68, 3.24], "W": [2.68, 2.74, 2.8, 2.91]}, "next_atom_beyond_those_A": 3.37, "Voronoi_volume_A3": 15.2, "from_the_nearest_W_site_A": 2.32}, "host_atoms_well_off_their_sites": 2, "over_the_lowest_form_eV": {"r²SCAN": 0.74}}, {"form": "K", "atoms_between_sites": ["Si", "Si", "W", "W"], "W_atom_farthest_off_a_site": {"height_A": -1.46, "neighbours_A": {"Si": [2.3, 2.35, 2.47, 2.47], "W": [2.62], "Ti": [2.9]}, "next_atom_beyond_those_A": 3.25, "Voronoi_volume_A3": 14.9, "from_the_nearest_W_site_A": 1.42}, "host_atoms_well_off_their_sites": 3, "over_the_lowest_form_eV": {"r²SCAN": 1.3}}, {"form": "L", "atoms_between_sites": ["Ti", "W"], "W_atom_farthest_off_a_site": {"height_A": 0.46, "neighbours_A": {"N": [2.08], "Ti": [2.12, 2.41, 2.45], "Si": [2.39, 2.39]}, "next_atom_beyond_those_A": 2.86, "Voronoi_volume_A3": 12.3, "from_the_nearest_W_site_A": 2.8, "Bader_charge_e": -0.48}, "host_atoms_well_off_their_sites": 1, "over_the_lowest_form_eV": {"r²SCAN": 1.87}}, {"form": "M", "atoms_between_sites": ["Ti", "W"], "W_atom_farthest_off_a_site": {"height_A": 0.6, "neighbours_A": {"N": [2.03], "Ti": [2.08, 2.41, 2.41], "Si": [2.44, 2.45]}, "next_atom_beyond_those_A": 2.95, "Voronoi_volume_A3": 12.3, "from_the_nearest_W_site_A": 2.9, "Bader_charge_e": -0.41}, "host_atoms_well_off_their_sites": 2, "over_the_lowest_form_eV": {"r²SCAN": 2.47}}], "main_hops": [{"hop": 1, "between_forms": ["J", "D"], "atoms_that_move_A": [["Si", 4.5], ["Si", 1.65]], "Si_at_the_top": {"height_A": 0.02, "neighbours_A": {"Ti": [2.18, 2.27, 2.53], "W": [2.23, 2.24], "Si": [2.3]}, "next_atom_beyond_those_A": 2.77, "Voronoi_volume_A3": 11.7, "Bader_charge_e": -0.46}, "top_over_its_two_ends_eV": {"r²SCAN": [1.85, 2.32]}, "top_over_the_lowest_form_eV": {"r²SCAN": 2.59}}, {"hop": 2, "between_forms": ["I", "L"], "atoms_that_move_A": [["W", 1.89], ["Si", 1.74], ["Ti", 0.93]], "W_at_the_top": {"height_A": 0.04, "neighbours_A": {"N": [2.28], "Si": [2.29, 2.34], "Ti": [2.35, 2.38, 2.43], "W": [2.61, 2.71]}, "next_atom_beyond_those_A": 3.22, "Voronoi_volume_A3": 12.6, "Bader_charge_e": -0.91}, "top_over_its_two_ends_eV": {"r²SCAN": [2.01, 0.73]}, "top_over_the_lowest_form_eV": {"r²SCAN": 2.6}}, {"hop": 3, "between_forms": ["A", "K"], "atoms_that_move_A": [["Si", 3.0], ["W", 2.19], ["W", 1.42], ["Si", 1.01]], "Si_at_the_top": {"height_A": -0.83, "neighbours_A": {"Si": [2.29], "W": [2.3, 2.48, 2.51, 2.69], "Ti": [2.45, 2.77]}, "next_atom_beyond_those_A": 3.35, "Voronoi_volume_A3": 14.6}, "top_over_its_two_ends_eV": {"r²SCAN": [2.63, 1.33]}, "top_over_the_lowest_form_eV": {"r²SCAN": 2.63}}, {"hop": 4, "between_forms": ["L", "M"], "atoms_that_move_A": [["W", 1.96], ["Ti", 1.65]], "W_at_the_top": {"height_A": 0.75, "neighbours_A": {"N": [2.04, 2.4], "Ti": [2.16, 2.3], "Si": [2.48, 2.57]}, "next_atom_beyond_those_A": 2.67, "Voronoi_volume_A3": 11.8, "Bader_charge_e": -0.03}, "top_over_its_two_ends_eV": {"r²SCAN": [0.92, 0.32]}, "top_over_the_lowest_form_eV": {"r²SCAN": 2.79}}], "lowest_route_along_[-111]": {"hops_in_a_repeat": 14, "repeat_A": {"[-111]": 4.57, "the normal to [-111]": 7.85}, "highest_hop": 4, "migration_barrier_eV": {"r²SCAN": 2.79, "PBEsol": 2.57, "RPBE": 2.8}}, "lowest_route_along_the_normal_to_[-111]": {"hops_in_a_repeat": 14, "repeat_A": {"[-111]": 4.57, "the normal to [-111]": 7.85}, "highest_hop": 4, "migration_barrier_eV": {"r²SCAN": 2.79, "PBEsol": 2.57, "RPBE": 2.8}}}], "result": {"in the perfect crystal": {"migration_barrier_eV": {"r²SCAN": 1.65, "PBEsol": 1.58, "RPBE": 1.54}}, "along [-111]": {"migration_barrier_eV": {"r²SCAN": 2.79, "PBEsol": 2.57, "RPBE": 2.8}}, "along the normal to [-111]": {"migration_barrier_eV": {"r²SCAN": 2.79, "PBEsol": 2.57, "RPBE": 2.8}}, "segregation_energy_eV_negative_if_bound": {"r²SCAN": -3.85, "PBEsol": -3.91, "RPBE": -3.63}, "easiest_top_over_the_lowest_state_in_the_perfect_crystal_eV": {"r²SCAN": -1.06, "PBEsol": -1.34, "RPBE": -0.83}, "easiest_direction_less_the_perfect_crystal_eV": {"r²SCAN": 1.14, "PBEsol": 0.99, "RPBE": 1.25}, "agreement": "The methods agree on the sign. In r²SCAN, PBEsol and RPBE the migration barrier is higher along the interface. They span 0.26 eV, or 21% of the largest.", "with_the_segregation_energy_counted": {"about": "That difference plus the segregation energy is the change in the activation energy of the flux that this defect carries, while it's dilute and in equilibrium with the perfect crystal. A strongly bound one soon fills its sites, and then gains less. Another defect may carry more.", "easiest_direction_less_the_perfect_crystal_eV": {"r²SCAN": -2.71, "PBEsol": -2.92, "RPBE": -2.37}, "agreement": "The methods agree on the sign. In r²SCAN, PBEsol and RPBE that flux has a lower activation energy along the interface. They span 0.55 eV, or 19% of the largest."}, "second_code": "On the same structures and the relaxations' k-points, r²SCAN gives the easiest route a migration barrier of 2.80 eV in our DFT code and 2.82 eV in VASP, 1% apart.", "log10_rates": {"about": "The common logarithm of (kT/h) exp(−E/kT), per second, with that migration barrier as E. The prefactor is assumed, and entropies and correlation are left out, so it may be off by a few powers of ten. It's for a defect that is already there.", "at_100_C": {"easiest direction": {"r²SCAN": -24.8, "PBEsol": -21.8, "RPBE": -24.9, "spread": 3.1}, "perfect crystal": {"r²SCAN": -9.4, "PBEsol": -8.4, "RPBE": -7.9, "spread": 1.5}}, "at_400_C": {"easiest direction": {"r²SCAN": -7.7, "PBEsol": -6.1, "RPBE": -7.8, "spread": 1.7}, "perfect crystal": {"r²SCAN": 0.8, "PBEsol": 1.3, "RPBE": 1.6, "spread": 0.8}}}}, "structures": {"of": "the W interstitial, at the interface, relaxed in r²SCAN", "cell_A": [[9.0291, 0.0, 0.0], [4.4596, 7.8509, 0.0], [1.1133, 0.648, 23.2139]], "interface_at_z_A": 11.61, "symbols": "Si Si Si Si Si Si Si Si N N N N N N N N N Ti Ti Ti Ti Ti Ti Ti Ti Ti W W W W Si Si Si Si Si Si Si Si Si Si Si Si Si Si Si Si Si Si Si Si Si Si Si Si Si Si Si Si Si Si Si Si Si Si Si Si Si Si Si Si Ti Ti Ti Ti Ti Ti Ti Ti Ti N N N N N N N N N Ti Ti Ti Ti Ti Ti Ti Ti Ti N N N N N N N N N Ti Ti Ti Ti Ti Ti Ti Ti Ti W W W W W W W W W W W W W W W W W W W W W", "lowest_form_A": [[4.37, 2.55, 22.5], [11.16, 3.83, 22.22], [8.94, 2.5, 22.19], [6.61, 3.85, 22.22], [6.58, 6.55, 22.19], [13.4, 7.81, 22.52], [11.2, 6.52, 22.19], [8.84, 7.82, 22.22], [10.4, 6.06, 18.76], [7.42, 0.82, 18.83], [8.9, 3.42, 18.77], [4.37, 6.05, 18.83], [1.39, 0.82, 18.82], [2.88, 3.44, 18.83], [7.36, 6.06, 18.77], [4.41, 0.82, 18.83], [5.9, 3.44, 18.82], [8.89, 5.18, 19.73], [10.36, 7.77, 19.97], [7.42, 2.59, 19.98], [11.87, 5.18, 19.97], [13.38, 7.79, 20.06], [10.4, 2.57, 19.94], [5.91, 5.18, 19.98], [7.37, 7.78, 19.94], [4.42, 2.57, 20.03], [2.15, 1.26, 22.36], [6.65, 1.26, 22.34], [4.37, 5.17, 22.34], [8.89, 5.18, 22.28], [8.89, 7.76, 1.3], [2.15, 1.21, 1.36], [13.42, 7.78, 1.37], [6.68, 1.23, 1.31], [6.67, 3.84, 1.27], [4.4, 5.15, 1.3], [11.17, 3.84, 1.31], [8.91, 5.15, 1.26], [10.04, 5.77, 3.58], [7.78, 7.07, 3.55], [5.54, 5.77, 3.56], [12.28, 7.07, 3.58], [7.82, 1.86, 3.57], [5.55, 3.15, 3.57], [3.31, 1.85, 3.57], [10.05, 3.15, 3.56], [11.19, 3.77, 5.8], [8.91, 5.07, 5.83], [6.7, 3.78, 5.79], [4.41, 5.07, 5.79], [13.43, 7.72, 5.82], [6.69, 1.15, 5.83], [8.92, 7.71, 5.83], [2.18, 1.16, 5.82], [3.31, 1.76, 8.11], [10.11, 3.12, 8.14], [7.84, 1.8, 8.11], [5.62, 2.98, 8.0], [5.56, 5.78, 7.96], [12.28, 7.02, 8.04], [10.07, 5.71, 8.03], [7.8, 7.02, 8.12], [8.89, 7.52, 10.51], [2.13, 1.14, 10.51], [13.35, 7.84, 10.12], [6.78, 1.12, 10.57], [6.92, 3.83, 10.77], [4.25, 5.9, 11.29], [13.96, 4.45, 9.78], [9.04, 5.03, 10.13], [4.36, 2.7, 12.9], [5.93, 5.24, 12.96], [7.41, 7.86, 12.78], [7.38, 2.56, 12.86], [8.86, 5.21, 12.69], [10.32, 7.88, 12.78], [10.43, 2.61, 12.88], [11.83, 5.23, 13.03], [13.36, 7.91, 12.75], [5.88, 1.74, 13.98], [7.42, 4.33, 14.0], [8.87, 6.96, 13.94], [8.91, 1.74, 13.99], [10.34, 4.32, 14.02], [11.87, 7.03, 13.99], [2.9, 1.73, 13.97], [4.38, 4.39, 14.05], [5.86, 7.0, 13.96], [4.4, 0.86, 15.14], [5.89, 3.47, 15.19], [7.39, 6.1, 15.13], [7.4, 0.85, 15.17], [8.89, 3.49, 15.15], [10.34, 6.1, 15.14], [1.4, 0.84, 15.16], [2.88, 3.46, 15.21], [4.37, 6.11, 15.21], [10.38, 7.83, 16.39], [7.4, 2.57, 16.4], [8.88, 5.21, 16.37], [13.38, 7.83, 16.4], [10.41, 2.57, 16.4], [11.9, 5.22, 16.4], [7.36, 7.83, 16.39], [4.4, 2.58, 16.43], [5.87, 5.22, 16.4], [8.88, 6.96, 17.58], [5.9, 1.7, 17.67], [7.37, 4.31, 17.59], [11.88, 6.94, 17.64], [8.92, 1.7, 17.63], [10.42, 4.31, 17.6], [5.87, 6.94, 17.63], [2.9, 1.7, 17.66], [4.38, 4.32, 17.68], [6.64, 6.45, 1.31], [11.14, 6.45, 1.35], [4.43, 2.54, 1.35], [8.92, 2.54, 1.31], [7.8, 4.46, 3.56], [3.28, 4.46, 3.56], [5.57, 0.54, 3.57], [1.05, 0.54, 3.58], [8.95, 2.46, 5.82], [4.43, 2.47, 5.81], [11.18, 6.39, 5.8], [6.67, 6.4, 5.8], [1.08, 0.48, 8.07], [5.58, 0.46, 8.04], [3.29, 4.4, 7.98], [7.81, 4.4, 8.05], [6.62, 6.29, 10.3], [11.12, 6.44, 10.26], [4.47, 2.17, 10.35], [9.01, 2.49, 10.35], [11.46, 3.84, 10.69]], "top_of_the_easiest_route_A": [[4.37, 2.55, 22.5], [11.16, 3.83, 22.22], [8.94, 2.5, 22.19], [6.61, 3.85, 22.22], [6.58, 6.55, 22.19], [13.4, 7.81, 22.52], [11.2, 6.52, 22.19], [8.84, 7.82, 22.22], [10.4, 6.06, 18.76], [7.42, 0.82, 18.83], [8.9, 3.42, 18.77], [4.37, 6.05, 18.83], [1.39, 0.82, 18.82], [2.88, 3.44, 18.83], [7.36, 6.06, 18.77], [4.41, 0.82, 18.83], [5.9, 3.44, 18.82], [8.89, 5.18, 19.73], [10.36, 7.77, 19.97], [7.42, 2.59, 19.98], [11.87, 5.18, 19.97], [13.38, 7.79, 20.06], [10.4, 2.57, 19.94], [5.91, 5.18, 19.98], [7.37, 7.78, 19.94], [4.42, 2.57, 20.03], [2.15, 1.26, 22.36], [6.65, 1.26, 22.34], [4.37, 5.17, 22.34], [8.89, 5.18, 22.28], [8.88, 7.83, 1.32], [2.14, 1.28, 1.38], [13.41, 7.84, 1.38], [6.67, 1.29, 1.32], [6.66, 3.91, 1.28], [4.38, 5.21, 1.32], [11.16, 3.9, 1.32], [8.89, 5.21, 1.27], [10.02, 5.89, 3.6], [7.75, 7.19, 3.58], [5.52, 5.89, 3.58], [12.26, 7.2, 3.6], [7.8, 1.98, 3.59], [5.52, 3.28, 3.6], [3.29, 1.98, 3.61], [10.02, 3.28, 3.59], [11.17, 3.96, 5.86], [8.88, 5.26, 5.84], [6.65, 3.96, 5.84], [4.37, 5.26, 5.85], [13.4, 7.89, 5.85], [6.65, 1.34, 5.86], [8.89, 7.9, 5.86], [2.15, 1.34, 5.85], [3.28, 2.02, 8.18], [10.03, 3.32, 8.14], [7.79, 2.03, 8.15], [5.51, 3.32, 8.15], [5.5, 5.94, 8.1], [12.26, 7.26, 8.06], [10.04, 5.96, 8.04], [7.75, 7.26, 8.11], [8.91, 7.93, 10.48], [2.09, 1.31, 10.52], [13.37, 7.94, 10.16], [6.72, 1.3, 10.53], [6.63, 4.0, 10.42], [4.36, 5.4, 10.42], [11.22, 3.94, 10.42], [8.88, 5.43, 10.12], [4.4, 2.5, 13.01], [5.58, 5.19, 12.74], [7.33, 7.81, 12.76], [7.35, 2.58, 12.78], [10.0, 5.07, 12.31], [10.39, 7.81, 12.79], [10.46, 2.52, 12.78], [12.15, 5.22, 12.76], [13.39, 7.85, 12.65], [5.91, 1.64, 13.98], [7.26, 4.22, 14.06], [8.88, 6.79, 13.79], [8.91, 1.7, 13.9], [10.54, 4.22, 14.04], [11.92, 6.93, 13.92], [2.89, 1.64, 14.0], [4.37, 4.22, 14.07], [5.81, 6.93, 13.92], [4.39, 0.73, 15.16], [5.88, 3.38, 15.23], [7.38, 6.02, 15.08], [7.41, 0.8, 15.12], [8.91, 3.43, 15.1], [10.4, 6.02, 15.09], [1.39, 0.8, 15.13], [2.89, 3.38, 15.22], [4.36, 6.03, 15.18], [10.4, 7.77, 16.36], [7.42, 2.53, 16.39], [8.89, 5.17, 16.33], [13.38, 7.79, 16.39], [10.4, 2.52, 16.39], [11.91, 5.18, 16.39], [7.34, 7.77, 16.37], [4.4, 2.51, 16.44], [5.86, 5.18, 16.4], [8.88, 6.92, 17.56], [5.9, 1.67, 17.67], [7.37, 4.29, 17.58], [11.88, 6.91, 17.62], [8.92, 1.68, 17.62], [10.42, 4.3, 17.57], [5.88, 6.92, 17.61], [2.91, 1.68, 17.66], [4.38, 4.3, 17.68], [6.63, 6.52, 1.33], [11.13, 6.51, 1.36], [4.42, 2.6, 1.36], [8.91, 2.6, 1.33], [7.77, 4.58, 3.59], [3.26, 4.59, 3.59], [5.54, 0.66, 3.6], [1.03, 0.66, 3.6], [8.91, 2.65, 5.85], [4.4, 2.65, 5.86], [11.14, 6.58, 5.83], [6.63, 6.58, 5.85], [1.04, 0.73, 8.08], [5.54, 0.72, 8.12], [3.25, 4.63, 8.12], [7.75, 4.63, 8.08], [6.59, 6.62, 10.27], [11.16, 6.62, 10.26], [4.41, 2.7, 10.41], [8.92, 2.72, 10.38], [7.84, 5.17, 12.36]]}, "notes_on_the_results": {"doubts": ["For the W interstitial, at the interface: in this narrow cell its displaced atoms can form a row that closes on its own image, which is no lone defect. Such forms were set aside, with the hops whose proposed paths pass them, though one such form lies 0.90 eV lower in r²SCAN, at the relaxations' settings. ", "For the W interstitial, at the interface: its lowest form has an atom on another element's site, and might come apart.", "For the W interstitial, at the interface: its route along [-111] passes a form with an atom on another element's site, and such routes weren't sought systematically.", "For the W interstitial, at the interface: its route along the normal to [-111] passes a form with an atom on another element's site, and such routes weren't sought systematically.", "For the W interstitial, in the perfect crystal: its route in any direction passes a form with an atom on another element's site, and such routes weren't sought systematically."]}, "run_times": ["search for forms and paths on the learned potential PET-MAD, 2 runs (136 atoms): 2,968 to 6,678 s each on 16 vCPUs (AMD EPYC).", "r²SCAN relaxations of forms, paths and saddles in our DFT code, 95 runs (82 to 136 atoms): 200 to 9,301 s each on 8 vCPUs (AMD EPYC, AMD EPYC 9755, Intel Xeon).", "search for forms and paths on the learned potential PET-MAD, 30 runs (82 to 136 atoms): 11 to 2,894 s each on 8 vCPUs (AMD EPYC, Intel Xeon).", "r²SCAN single point, with a search for lower electronic states, in our DFT code, 19 runs (136 to 433 atoms): 37 to 75 s each on one H100.", "PBEsol stresses of the perfect crystal, for its lattice, in our DFT code (3 atoms): 22 s on 16 vCPUs (AMD EPYC).", "PBEsol single point, with a search for lower electronic states, in our DFT code, 4 runs (136 to 433 atoms): 20 to 33 s each on one H100.", "RPBE stresses of the perfect crystal, for its lattice, in our DFT code (3 atoms): 25 s on 16 vCPUs (AMD EPYC).", "RPBE single point, with a search for lower electronic states, in our DFT code, 4 runs (136 to 433 atoms): 23 to 31 s each on one H100.", "r²SCAN single point, with a search for lower electronic states, in our DFT code (135 atoms): 47 s on one H200.", "PBEsol single point, with a search for lower electronic states, in our DFT code (135 atoms): 23 s on one H200.", "RPBE single point, with a search for lower electronic states, in our DFT code (135 atoms): 27 s on one H200.", "r²SCAN single point, with a search for lower electronic states, in our DFT code, 12 runs (81 to 82 atoms): 187 to 1,092 s each on 8 vCPUs (AMD EPYC, AMD EPYC 9755, Intel Xeon).", "PBEsol single point, with a search for lower electronic states, in our DFT code, 5 runs (81 to 82 atoms): 87 to 586 s each on 8 vCPUs (AMD EPYC, Intel Xeon).", "RPBE single point, with a search for lower electronic states, in our DFT code, 5 runs (81 to 82 atoms): 119 to 474 s each on 8 vCPUs (AMD EPYC, Intel Xeon).", "r²SCAN relaxation in our DFT code (82 atoms): 35 s on 8 vCPUs (AMD EPYC).", "r²SCAN relaxation in our DFT code (433 atoms): 20 s on one H100."]}